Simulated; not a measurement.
{"title": "Diffusion of Fe through ordered Ta₄N₃, as an interstitial", "series": ["Fe in conducting nitrides, between the sites", "Guests in ordered Ta₄N₃, between the sites"], "method": "Plane-wave PAW DFT in our DFT code, in a neutral periodic cell of the ideal crystal, of fixed size, at 0 K, with no zero-point energy or spin–orbit coupling. The learned potential PET-MAD-S 1.6 proposed starting structures, and gives none of the values. r²SCAN relaxed them with quicker settings: a 2×2×2 k-mesh, a smearing of 0.2 eV, coarser grids, larger cores for a host's late metals, and plane waves that fade out around 390 eV. r²SCAN's energies are single points at those structures, on a 6×6×6 mesh (interpolated from a coarser one) with that cutoff at 510 eV and a search for lower electronic and magnetic states, and are extrapolated from a smearing of 0.1 eV to none. PBEsol, RPBE and optB86b-vdW gave single points on the coarse mesh, with spin only where r²SCAN has moments and with those structures stretched to each one's own lattice, and take r²SCAN's correction for the mesh. Tantalum has 13 valence electrons.", "search": "Since a low form had been set aside, a wider search let a displaced atom go about 6.1 Å from the guest, in place of 4.7. That one isn't kept. In the one that is, the potential found 35 forms and tried 143 paths between them. Over all the searches, r²SCAN made 57 relaxations, screened the saddles that could matter by single points, and made 21 climbing-image elastic bands, from bent starts. No saddle's vibrations were calculated. The search lets the guest push out a host atom that stays near, but adds no other defect to the ideal crystal. This is diffusion through the perfect lattice, while in a real film grain boundaries are often much faster.", "definitions": "The migration barrier is the highest saddle of the lowest path found on which the guest can travel without end, over the defect's lowest form. The highest saddle over the guest's own element is the solution energy plus the barrier. The guest comes from body-centred cubic Fe, whose atoms' moments, in μB, are 2.6 in r²SCAN, 2.1 in PBEsol, 2.2 in RPBE and 2.1 in optB86b-vdW. A relaxation volume is by how much the defect would swell the crystal at a fixed shape (which the bulk modulus also assumes), and directions are on the conventional cell's three axes.", "known_errors": "Interstitials' barriers in compounds haven't been checked against measurements. In tests, a final mesh 1.6 times as dense moved 9 barriers by 0.01 eV on average (0.4% of their size, and 0.03 eV at most), and 21 vacancies' formation energies by 0.03 eV on average (1.4% of their size, and 0.13 eV at most). Cells of twice the size moved 14 barriers by 0.09 eV on average (3.0% of their size, and 0.39 eV at most), and 12 vacancies' formation energies by 0.07 eV on average (2.3% of their size, and 0.29 eV at most). VASP in our DFT code's place moved 7 barriers by 0.01 eV on average (0.3% of their size, and 0.02 eV at most), and 4 vacancies' formation energies by 0.01 eV on average (0.3% of their size, and 0.02 eV at most). The search can miss a lower path or form. Of 53 routes that a test searched again, twice as hard and with other potentials, 4 ended with a saddle or a resting form over 0.1 eV lower, and 2 with one that much higher, by up to 23% of the barrier. ", "host": {"name": "ordered Ta₄N₃", "structure": "Nb₄N₃ type, which is rock salt with ordered vacancies on a quarter of the nitrogen sites", "space_group": "I4/mmm (139)", "r²SCAN lattice constants, Å": [4.381, 4.381, 8.578], "r²SCAN bulk modulus, GPa": 324, "supercell": "112 sites, at least 12.26 Å from their images", "formation energy, eV per atom": {"r²SCAN": -1.06, "PBEsol": -1.1, "RPBE": -0.75, "optB86b-vdW": -1.09}, "r²SCAN mean Bader charges, e": {"Ta": 1.41, "N": -1.89}}, "values": {"migration barrier, eV": {"r²SCAN": 3.11, "PBEsol": 3.47, "RPBE": 3.04, "optB86b-vdW": 3.35}, "solution energy, eV": {"r²SCAN": 4.14, "PBEsol": 3.38, "RPBE": 3.55, "optB86b-vdW": 3.34}, "highest saddle over the guest's own element, eV": {"r²SCAN": 7.26, "PBEsol": 6.85, "RPBE": 6.59, "optB86b-vdW": 6.68}, "directions": "That barrier is for travel in all three dimensions.", "agreement": "r²SCAN, PBEsol, RPBE and optB86b-vdW put the migration barrier from 3.04 to 3.47 eV, a spread of 14% of r²SCAN's value."}, "rates": {"about": "Each is log₁₀ of a rate in s⁻¹, as ν exp(−E/kT) with that functional's energy. ν is 6.3 THz, the frequency in a sine-shaped well of the limiting hop's r²SCAN height, length and mass. That leaves out the entropy and the number of equivalent hops, which can add two or more decades, and an error of 0.1 eV is 0.75 decades at 400 °C.", "one interstitial's passages over the highest saddle": {"100 °C": {"r²SCAN": -29.3, "PBEsol": -34.0, "RPBE": -28.2, "optB86b-vdW": -32.4}, "400 °C": {"r²SCAN": -10.5, "PBEsol": -13.2, "RPBE": -9.9, "optB86b-vdW": -12.3}, "800 °C": {"r²SCAN": -1.8, "PBEsol": -3.5, "RPBE": -1.5, "optB86b-vdW": -2.9}}}, "the lowest form, in r²SCAN": {"form": "The guest lies off the sites, 1.99 Å from the nearest.", "guest's nearest atoms' distances, Å": {"Ta": [2.19, 2.19, 2.32, 2.32, 2.33, 2.33]}, "guest's Bader charge, e": -1.35, "guest's Bader volume, Å³": 12.9, "guest's moment, μB": 0.0, "relaxation volume, Å³": 11.4, "atoms around the guest (x y z from it, Å)": "Ta 0.00 0.00 -2.19; Ta 0.00 0.00 2.19; Ta 0.00 2.32 0.00; Ta -2.32 0.00 0.00; Ta 0.00 -2.33 0.00; Ta 2.33 0.00 0.00; N -2.21 0.00 2.16; N 0.00 -2.21 2.16; N 0.00 2.21 2.16; N 0.00 -2.21 -2.16; N 2.21 0.00 2.16; N 0.00 2.21 -2.16; N -2.21 0.00 -2.16; N 2.21 0.00 -2.16; N 2.20 -2.20 0.00; N -2.20 -2.20 0.00; N 2.20 2.20 0.00; N -2.20 2.20 0.00"}, "the highest saddle, in r²SCAN": {"on a hop in which": "the guest moves 2.65 Å", "guest's nearest atoms' distances, Å": {"N": [1.83, 1.83], "Ta": [2.06, 2.26]}, "guest's Bader charge, e": -0.07, "guest's Bader volume, Å³": 10.1, "guest's moment, μB": 0.0, "relaxation volume, Å³": 18.8, "atoms around the guest (x y z from it, Å)": "N -1.59 -0.83 0.36; N 0.83 1.59 0.36; Ta 1.35 -1.35 0.77; Ta -1.52 1.52 0.70; Ta -1.42 -0.84 -1.81; Ta 0.84 1.42 -1.81; N -1.40 1.40 -1.70; Ta -1.29 -0.86 2.52; Ta 0.86 1.29 2.52; N 0.89 -0.89 2.81; Ta -1.33 -3.00 0.62; Ta 3.00 1.34 0.62; N 0.86 -3.28 0.42; N 3.28 -0.86 0.42"}, "path": {"about": "Energies here are r²SCAN's with the quicker settings, over form A, which is the lowest with the final ones. These hops can be repeated without end, and each round advances the guest by 4.29 Å along [0 0 1] on average.", "forms": {"A": {"energy, eV": 0.0, "form": "The guest lies off the sites, 1.99 Å from the nearest."}, "B": {"energy, eV": 2.94, "form": "The guest lies off the sites, 1.55 Å from the nearest."}}, "hops": [{"from": "A", "to": "B", "in which": "the guest moves 2.65 Å", "top, eV": 3.25}, {"from": "B", "to": "A", "in which": "the guest moves 2.65 Å", "top, eV": 3.25}]}, "notes_on_the_results": {"doubts": ["In r²SCAN this ideal crystal would gain by forming vacancies at any chemical potentials, so a real one probably differs from it, and nothing is given for an equilibrium."]}, "run_times": ["r²SCAN relaxation of the perfect supercell, in our DFT code (112 atoms): 73 s on 16 vCPUs (AMD EPYC).", "r²SCAN single points at the full cutoff, on the fine mesh with a search for lower electronic states, and on the coarse mesh, in our DFT code (112 atoms): 1,028 s on 16 vCPUs (AMD EPYC).", "single points in PBEsol, RPBE, optB86b-vdW, in our DFT code (112 atoms): 108 s on 8 vCPUs (AMD EPYC).", "relaxations of a reference crystal or molecule in each functional, in our DFT code, 8 runs (1 to 7 atoms): 5 to 128 s each on 8 vCPUs (AMD EPYC).", "a search for forms and paths with the learned potential PET-MAD-S 1.6, which only proposes structures, 2 runs (113 atoms): 2,215 to 4,128 s each on 8 vCPUs (AMD EPYC).", "a stretch of the search for the lowest path, which is many r²SCAN relaxations and elastic bands, in our DFT code, 2 runs (113 atoms): 441 to 498 s each on one H100.", "r²SCAN single points at the full cutoff, on the fine mesh with a search for lower electronic states, and on the coarse mesh, in our DFT code, 2 runs (113 atoms): 39 to 46 s each on one H100.", "single points in PBEsol, RPBE, optB86b-vdW, in our DFT code (113 atoms): 23 s on one H100."]}